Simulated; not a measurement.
{"formula": "CsGdCr2O8", "space_group": "P-3m1", "property": "band gap", "method": {"name": "HSE06, without phonons or spin–orbit coupling", "program": "dft", "known_error": "We have no test on chromates, and in our tests on 35 oxides of other early transition metals with wide gaps, HSE06 lay 1.0 eV above the measured edge of absorption on average."}, "notes": ["Whether the gap is direct is judged in the zone of the magnetic cell, which is twice as large as the crystal's primitive cell and folds its bands.", "The chromate ion also absorbs light below this gap, by an excitation within the ion, so the gap is no edge of absorption.", "HSE06 with spin–orbit coupling isn't set up here for magnets.", "The remaining notes are on the crystal's structure and ground state.", "r²SCAN can choose the wrong magnetic order, or give one to a crystal that really has none."], "caution": "The crystal's structure or ground state is in some doubt; see the notes after the results.", "values": {"band_gap_eV": 4.05, "gap_type": "direct", "least_direct_gap_eV": 4.05, "band_gap_with_spin_orbit_eV": null}, "structure": {"cell": {"a": 5.794, "c": 8.283}, "sites": [["Cs", "1a", 0, 0, 0], ["Gd", "1b", 0, 0, 0.5], ["Cr", "2d", "1/3", "2/3", 0.264], ["O", "2d", "1/3", "2/3", 0.0713], ["O", "6i", 0.1777, 0.8223, 0.3293]], "relaxed_in": "r²SCAN", "starting_structure": "a guess, made by putting other elements into another crystal's structure, and relaxing or resizing it with learned potentials"}, "ground_state": {"method": "r²SCAN", "program": "dft", "energy_above_hull_meV_per_atom": 0, "band_gap_eV": 2.97, "magnetic_order": "antiferromagnetic", "kind_of_order_is_decided_in_this_method": false}, "notes_on_the_results": {"notes": ["The remaining notes are on the crystal's structure and ground state.", "The magnetic order is undecided, since the lowest states are too close to rank with confidence."]}, "run_times": {"this_property": ["HSE06 single point with band energies (24 atoms, 18 k-points, bands at 6 k-points, spin-polarised): 98 s on 16 vCPUs (Intel Xeon)."]}}